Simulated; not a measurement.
{"material": "amorphous Ge₁₃Sb₅Te₇₁.₃Se₁₀.₇", "family": "chalcogenide glasses", "design": {"Ge": 13, "As": 0, "Sb": 5, "Si": 0, "Ga": 0, "chalcogens": {"Te": 87, "Se": 13}}, "nominal_atomic_percent": {"Ge": 13, "Sb": 5, "Te": 71.34, "Se": 10.66}, "method": "One small cell of this glass, which a learned potential quenched from the melt. r²SCAN-D3 in the DFT code relaxed the atoms without spin, in a cell whose volume the potential had set, and HSE06 was run on the result. A gap lies between a cell's highest filled and lowest empty levels at Γ. The gap without tail states leaves about four orbitals per hundred atoms out of each band. The formation energy is from the elements' crystals, with no correction. The quench is many orders of magnitude faster than any real melt's, and the glass has no hydrogen or pores, so a deposited film may be denser or lighter. This composition may crystallise or unmix when it is really melted. In tests r²SCAN-D3 lowered the potential's resting cells by 20 to 75 meV/atom, so the potential's structures are approximate.", "check_against_measurements": "None of these values has been checked against measurements.", "atoms_in_the_cell": {"Ge": 11, "Sb": 4, "Se": 8, "Te": 57}, "shows_crystalline_order": false, "formation_energy_ev_per_atom": 0.024, "r2scan_gap_ev": 0.354, "r2scan_gap_without_tail_states_ev": 0.998, "hse06_gap_ev": 0.505, "hse06_gap_without_tail_states_ev": 1.341, "relaxation": {"converged": true, "steps": 17, "energy_change_ev": -2.664, "largest_force_left_ev_per_angstrom": 0.05}, "structure_from_the_learned_potential": {"cubic_cell_side_angstrom": 14.128, "positions_angstrom": {"Ge": [[12.911, 10.871, 0.472], [5.374, 3.829, 9.413], [12.498, 9.214, 8.954], [6.769, 1.29, 1.47], [0.348, 13.33, 12.438], [12.201, 12.322, 9.315], [3.995, 0.383, 11.958], [14.013, 13.903, 2.156], [8.301, 11.663, 6.318], [7.114, 9.532, 3.86], [9.964, 3.223, 2.287]], "Sb": [[5.348, 3.239, 4.134], [1.581, 4.247, 6.32], [11.233, 7.657, 12.459], [7.854, 5.598, 11.178]], "Se": [[12.013, 12.739, 1.654], [6.147, 6.053, 9.271], [6.206, 13.24, 0.7], [0.009, 10.962, 9.005], [6.604, 11.721, 4.657], [13.136, 7.632, 10.578], [0.813, 11.176, 13.383], [10.547, 10.572, 9.244]], "Te": [[1.036, 5.328, 3.714], [4.662, 6.84, 12.905], [5.228, 9.459, 11.817], [5.721, 12.477, 10.94], [9.383, 4.698, 6.315], [10.72, 1.455, 4.051], [8.324, 4.957, 3.476], [12.997, 4.019, 7.134], [0.687, 1.144, 0.076], [2.002, 13.605, 10.448], [1.71, 12.248, 3.1], [6.913, 5.483, 0.861], [9.065, 8.09, 10.708], [8.93, 2.024, 0.226], [10.642, 11.274, 5.244], [3.69, 13.592, 0.327], [7.666, 9.937, 14.062], [6.383, 2.805, 7.252], [12.394, 5.56, 3.915], [8.894, 7.549, 0.726], [0.582, 5.843, 13.642], [4.204, 6.553, 4.032], [9.715, 9.45, 3.341], [1.018, 8.64, 5.893], [1.393, 7.977, 1.241], [3.229, 9.185, 3.946], [12.28, 7.847, 6.734], [13.761, 3.767, 11.277], [11.061, 10.483, 12.845], [2.596, 0.192, 6.728], [6.317, 2.471, 11.539], [8.328, 12.852, 11.678], [9.388, 7.395, 6.783], [5.552, 9.472, 1.758], [2.795, 3.599, 9.557], [2.069, 6.772, 7.606], [0.812, 12.387, 5.697], [11.178, 4.145, 12.199], [4.656, 10.785, 7.644], [2.184, 6.992, 11.63], [7.289, 10.083, 8.17], [12.02, 13.704, 11.556], [8.731, 13.958, 7.47], [13.479, 1.59, 3.97], [11.926, 4.627, 1.29], [5.755, 0.163, 7.707], [7.204, 1.089, 4.011], [4.8, 3.065, 1.252], [9.904, 4.366, 9.561], [3.219, 3.104, 12.309], [8.781, 1.303, 10.672], [13.058, 8.839, 2.117], [3.468, 9.227, 9.631], [6.441, 7.522, 5.467], [13.106, 2.01, 9.025], [2.911, 1.636, 4.361], [11.752, 13.851, 7.228]]}}, "structure_relaxed_by_dft": {"cubic_cell_side_angstrom": 14.128, "positions_angstrom": {"Ge": [[12.55, 10.88, 0.391], [5.702, 3.609, 9.224], [12.584, 9.405, 8.847], [6.925, 1.156, 1.366], [0.253, 13.194, 12.472], [12.189, 12.542, 9.152], [3.884, 0.298, 12.281], [13.726, 13.808, 2.157], [8.35, 11.596, 6.13], [6.978, 9.342, 3.75], [9.847, 3.236, 2.264]], "Sb": [[5.111, 2.885, 4.177], [1.33, 3.824, 6.327], [11.206, 7.793, 12.318], [7.851, 5.777, 11.099]], "Se": [[11.703, 12.861, 1.421], [6.136, 5.934, 9.142], [6.137, 13.123, 0.752], [0.062, 11.218, 9.054], [6.611, 11.566, 4.484], [13.047, 7.709, 10.405], [0.584, 11.076, 13.501], [10.624, 10.728, 9.099]], "Te": [[0.883, 5.401, 4.023], [5.104, 7.253, 12.6], [5.428, 10.066, 11.932], [5.791, 13.045, 10.973], [9.323, 4.979, 6.776], [10.512, 1.435, 4.062], [8.037, 4.844, 3.396], [12.798, 3.938, 7.047], [0.716, 0.934, 0.118], [2.093, 13.441, 10.66], [1.29, 11.934, 2.944], [6.747, 5.411, 1.022], [8.981, 8.328, 10.669], [9.066, 1.938, 0.12], [10.598, 10.927, 5.076], [3.598, 13.662, 0.637], [7.504, 10.027, 0.15], [6.6, 2.691, 6.976], [12.294, 5.793, 4.071], [8.752, 7.513, 0.476], [1.315, 6.078, 14.009], [3.978, 6.879, 4.11], [9.558, 9.302, 2.977], [1.539, 8.276, 7.397], [1.282, 8.239, 1.579], [2.682, 9.183, 5.025], [12.71, 8.173, 6.488], [13.734, 3.971, 11.424], [10.692, 10.579, 12.799], [2.105, 0.134, 6.569], [6.785, 2.637, 11.416], [8.447, 13.297, 11.629], [9.803, 7.648, 6.548], [5.339, 9.247, 1.743], [3.208, 2.856, 9.387], [2.508, 5.784, 8.082], [0.724, 11.926, 5.611], [11.18, 4.353, 12.437], [4.92, 10.962, 7.56], [2.521, 6.979, 11.681], [7.417, 9.801, 7.876], [12.069, 13.856, 11.449], [8.731, 13.793, 7.43], [13.313, 1.588, 3.841], [11.745, 4.826, 1.43], [5.79, 0.005, 7.371], [7.227, 0.987, 3.961], [4.928, 2.94, 1.197], [10.028, 4.598, 9.562], [3.539, 2.972, 12.165], [9.116, 1.709, 10.208], [12.717, 8.772, 1.931], [3.616, 9.691, 9.617], [6.325, 7.414, 5.427], [13.128, 2.279, 9.28], [2.91, 0.972, 4.038], [11.852, 14.062, 7.166]]}}, "run_times": ["a learned potential's quench at 0.5 K/ps in LAMMPS, 4 melts to a run, 4 runs (399 to 401 atoms): 6,303 to 6,339 s each on 4 vCPUs (AMD EPYC).", "a learned potential's quench of 6 small cells in LAMMPS (80 atoms): 206 s on 4 vCPUs (AMD EPYC).", "r²SCAN-D3 relaxation, 6 runs (78 to 80 atoms): 388 to 536 s each on 16 vCPUs (AMD EPYC, Intel Xeon).", "r²SCAN-D3 single point, 6 runs (78 to 80 atoms): 12 to 18 s each on 16 vCPUs (AMD EPYC, Intel Xeon).", "HSE06 single point, 6 runs (78 to 80 atoms): 37 to 59 s each on 16 vCPUs (AMD EPYC, Intel Xeon)."]}